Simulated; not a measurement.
{"reaction": "HN(CH3)2 + cyclo[OSiH2OSiH2OSiH2] → CH3N(CH3)SiH2OSiH2OSiH2OH", "site": "cyclo[OSiH2OSiH2OSiH2] stands for a siloxane ring of three Si. The surface is silica.", "what": "Exchange, which opens the ring. It breaks H–N and Si–O, and makes H–O and Si–N.", "about": "In area-selective deposition, unwanted growth often starts at a few sites or flaws of the surface that should stay bare. This is one first reaction at such a site, of a precursor, a fragment of one, an inhibitor, a co-reactant or a by-product. The second reactant is a small molecule that stands for one site of a surface, and its other groups only cap the bonds that would go on into the solid. It's free in the gas, so it lacks the solid's stiffness, crowding and neighbouring sites, and a cap that bends round and binds can set a value or a trend. Each molecule is taken as a monomer, though some dimerise, as many of Al's do. The entropies and rates are those of two free molecules, so they don't give a chance of sticking to a surface. The reaction was listed by rule, so the same pair may react faster in another way, and its molecules may never have been made. A complex may be held by a cap, and needn't be the lowest. Formulas show which atoms were joined at the start, and no multiple bonds.", "method": {"program": "PySCF 2.15.1, in Gaussian basis sets with density fitting. Elements beyond Kr have scalar-relativistic core potentials, and lighter ones no relativity.", "search": "The learned potential OrbMol-v2 searched each molecule's shapes, conformers and spins. It sought the path from random guesses with the bonds half made, and by drawing the free molecules together, and followed each saddle down on both sides. Isomers of one complex are taken to interconvert freely.", "structures": "The lowest few forms of each molecule and the lowest path's saddles were relaxed in ωB97X-D3(BJ), in def2-TZVP with def2-SVP on C and H. So were that path's intermediates, and the reactants' complex and the deepest one where the potential binds them by over 34 kJ/mol, in one whole spin. That functional also gave the harmonic vibrations (by finite differences), the dipoles, the Mayer bond orders and the Hirshfeld charges, whose free atoms are spherical, spin-restricted Hartree–Fock ones.", "energies": "Single points on those structures in def2-TZVPD, with no counterpoise correction. ωB97M-V is the main method, and each molecule has the spin that is lowest in it. Open shells are unrestricted, and so is a singlet saddle, pair's complex or molecule with a partly filled d shell, where ωB97X-D3(BJ) finds that lower. Those states were tested for stability only in that functional, from which the others start. The d⁰ molecules of Cr, Ru and Os were tested too, unless a doubt says otherwise, but are taken as open shells only where all four functionals prefer that by 8 kJ/mol or more, since exact exchange favours it. Other singlet molecules are restricted and untested. r²SCAN has no exact exchange, and usually puts barriers too low. Spin–orbit coupling is left out, but for the levels of free O, OH and halogen atoms, which are from separate first-order PBE0 runs in our DFT code.", "CCSD(T)": "On restricted Hartree–Fock orbitals with a frozen core, in def2-TZVPP, plus MP2's change on going to def2-QZVPP. It isn't extrapolated to a complete basis. Transition metals' outer s and p shells, and the d shells of Ga to Br and In to I, are correlated in these valence bases with no counterpoise correction, which overbinds their saddles and complexes (by up to 26 kJ/mol, or 39%, in a few tests in MP2).", "thermal_terms": "Ideal gases at 1 bar, of rigid rotors with unscaled harmonic vibrations, each in one conformer. The entropy of modes under about 100 cm⁻¹ is damped by Grimme's formula. All the methods share these terms.", "rates": "Transition-state theory from the free reactants over each saddle, with Eckart's tunnelling. That is in series with their meeting, as hard spheres 5 Å across, and with the products' parting, by detailed balance with such a meeting (or for a single product, with its falling apart at kT/h). They're forward rates, in the limit of high pressure, with any complex in a steady state. An error of 10 kJ/mol changes one eightfold at 300 °C. The shared entropies' error can be tenfold too, and isn't in the spread."}, "known_errors": ["Against measurements on small molecules, ωB97M-V missed three of our five marks. Its reaction enthalpies are off by 7 kJ/mol on average (8%) in 27 cases with no transition metal, which passed, and by 20 (24%) in 14 with one, which missed. Its 16 rates of abstraction are off threefold on average, which passed. Its 12 other rates are off twentyfold, and their changes between like cases by 106%, which missed. The worst are its only two of transition metals: Ti(NMe2)4 with NH3 is ten million times too slow, for no known reason, and Fe(CO)4 with H2, which changes spin, 20,000 times too fast. Its 20 activation energies are off by 7 kJ/mol (42%), which missed. In that order CCSD(T), which lacks that Ti case, is off by 6%, 16%, elevenfold, eightfold and 21%. Four more cases have no calculated rate. Nearly all the rates are of silanes and germanes, and none is of Mo, W, Ru, Rh or Ir, nor of an exchange between centres, a silylation, an addition to an oxo or a transfer of O.", "In 47 random cases with a rate, most of them small, a separate search from other random starts gave one over ten times higher in 1 (2%), by 300,000 times, and over ten times lower in 2.", "DFT refines only the potential's lowest saddle for a stage, unless that fails. ", "No site's model was checked against a measurement on a surface. So a small difference between two sites may be chance."], "molecules": {"HN(CH3)2": {"spin": "singlet", "reacting_bonds": ["H–N 1.01 Å, order 0.98"], "dipole_D": 1.07, "symmetry_number": 1}, "cyclo[OSiH2OSiH2OSiH2]": {"spin": "singlet", "reacting_bonds": ["Si–O 1.64 Å, order 1.11"], "charges_e": ["Si +0.51"], "dipole_D": 0.0, "symmetry_number": 6}, "CH3N(CH3)SiH2OSiH2OSiH2OH": {"spin": "singlet", "reacting_bonds": ["H–O 0.99 Å, order 0.88", "Si–N 1.74 Å, order 1.02"], "charges_e": ["Si +0.45"], "dipole_D": 2.79, "symmetry_number": 1}}, "the_parted_bond_in_the_product": "H–N 1.84 Å, order 0.07", "reaction_enthalpy_at_298_K_kJ_mol": {"ωB97M-V": 12.8, "PW6B95-D3(BJ)": 19.0, "PBE0-D3(BJ)": 6.4, "r²SCAN-D4": 9.4, "CCSD(T)": 14.1, "range": "12.6 kJ/mol, 102% of their mean size", "signs": "agree"}, "of_which_zero_point_kJ_mol": 1.5, "reaction_entropy_at_298_K_J_mol_K": -141.6, "ωB97M-V_reaction_free_energy_at_1_bar_kJ_mol": {"100 °C": 66.2, "200 °C": 81.0, "300 °C": 95.6, "400 °C": 110.0}, "paths": [{"whole_spin": "singlet", "tries": 128, "path": "The lowest found. A lower one may exist.", "stages": [{"saddle_between": "the reactants' complex and the product, by descents on the potential, whose saddle is like this one", "imaginary_mode_cm-1": "193i", "enthalpy_over_the_free_reactants_at_298_K_kJ_mol": {"ωB97M-V": 79.9, "PW6B95-D3(BJ)": 85.6, "PBE0-D3(BJ)": 73.5, "r²SCAN-D4": 73.3, "CCSD(T)": 83.9, "range": "12.3 kJ/mol, 16% of their mean size", "signs": "agree"}, "of_which_zero_point_kJ_mol": 1.1, "entropy_at_298_K_J_mol_K": -166.2, "parting": ["H–N 1.10 Å, order 0.75", "Si–O 2.53 Å, order 0.21"], "forming": ["H–O 1.44 Å, order 0.25", "Si–N 1.84 Å, order 0.81"], "charge_on_the_first_reactants_atoms_e": 0.36, "structure_Å": "C 0.00 0.00 0.00; H 0.82 0.71 -0.17; H 0.34 -0.78 0.70; H -0.86 0.53 0.44; N -0.39 -0.60 -1.29; H -0.54 0.14 -2.08; C -1.55 -1.51 -1.19; H -1.29 -2.39 -0.58; H -1.84 -1.82 -2.20; H -2.39 -0.98 -0.72; O 2.21 1.34 -4.30; Si 2.79 1.04 -2.82; H 2.32 2.05 -1.84; H 4.27 1.01 -2.87; O 2.32 -0.43 -2.23; Si 1.02 -1.38 -2.18; H 1.36 -2.46 -1.21; H 0.54 -2.03 -3.42; O -0.13 0.51 -3.41; Si 0.57 1.24 -4.64; H 0.47 0.50 -5.93; H 0.10 2.64 -4.85"}], "lowest_complexes_found": [{"what": "the reactants' complex", "enthalpy_over_the_free_reactants_at_298_K_kJ_mol": {"ωB97M-V": -33.3, "PW6B95-D3(BJ)": -30.7, "PBE0-D3(BJ)": -34.3, "r²SCAN-D4": -33.9, "range": "3.6 kJ/mol, 11% of their mean size", "signs": "agree"}, "entropy_at_298_K_J_mol_K": -148.0, "parting": ["H–N 1.02 Å, order 0.96", "Si–O 1.67 Å, order 1.00"], "forming": ["H–O 2.61 Å, order 0.00", "Si–N 2.24 Å, order 0.36"], "charge_on_the_first_reactants_atoms_e": 0.25}]}], "rates": {"°C": [100, 200, 300, 400], "log10_rate_constant_cm3_per_molecule_and_s": {"ωB97M-V": [-26.3, -23.8, -22.1, -20.9], "PW6B95-D3(BJ)": [-27.1, -24.4, -22.6, -21.3], "PBE0-D3(BJ)": [-25.4, -23.0, -21.5, -20.4], "r²SCAN-D4": [-25.4, -23.0, -21.5, -20.3], "CCSD(T)": [-26.8, -24.2, -22.4, -21.2], "range": [1.7, 1.4, 1.1, 1.0]}, "ωB97M-V_log10_chance_per_collision": [-16.9, -14.4, -12.7, -11.6], "ωB97M-V_limited_at_300_°C_by": "a saddle", "ωB97M-V_tunnelling_factor_at_the_highest_saddle": [1.0, 1.0, 1.0, 1.0]}, "run_times": ["search over shapes, conformers and spins, with the learned potential OrbMol-v2, 3 runs (10 to 22 atoms): 23 to 244 s each on 4 vCPUs (AMD EPYC, Intel Xeon).", "ωB97X-D3(BJ) relaxations and vibrations, and single points in four functionals, in PySCF (10 atoms): 95 s on 4 vCPUs (AMD EPYC).", "ωB97X-D3(BJ) relaxations and vibrations, and single points in four functionals, in PySCF (12 atoms): 376 s on 8 vCPUs (AMD EPYC).", "ωB97X-D3(BJ) relaxations and vibrations, and single points in four functionals, in PySCF (22 atoms): 1,533 s on 16 vCPUs (AMD EPYC).", "search for a reaction's path, with the learned potential OrbMol-v2, 2 runs (22 atoms): 431 to 579 s each on 16 vCPUs (AMD EPYC, Intel Xeon).", "ωB97X-D3(BJ) saddle search and vibrations, and single points in four functionals, in PySCF (22 atoms): 1,027 s on 16 vCPUs (AMD EPYC).", "ωB97X-D3(BJ) relaxation of a complex, its vibrations, and single points in four functionals, in PySCF (22 atoms): 1,257 s on 16 vCPUs (AMD EPYC).", "CCSD(T) in a triple-zeta basis, and MP2 in that and a quadruple-zeta one, in PySCF, 2 runs (22 atoms): 5,903 to 7,243 s each on 32 vCPUs (AMD EPYC, Intel Xeon).", "CCSD(T) in a triple-zeta basis, and MP2 in that and a quadruple-zeta one, in PySCF (10 atoms): 91 s on 4 vCPUs (AMD EPYC).", "CCSD(T) in a triple-zeta basis, and MP2 in that and a quadruple-zeta one, in PySCF (12 atoms): 672 s on 16 vCPUs (AMD EPYC)."]}